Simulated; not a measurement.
{"formula": "V5WSi2", "space_group": "P-4m2", "property": "plasma frequency and Fermi velocity", "method": {"name": "r²SCAN", "program": "The DFT code and BoltzTraP2 26.3.1", "known_error": "In our tests on 28 metals, its plasma frequencies missed the measured ones by 13% in the median and were mostly too high, most of all in the magnets Fe and FeSn, at 1.7 and 2.6 times the measured."}, "notes": ["BoltzTraP2 interpolated the bands from 189 irreducible k-points. The sums over the Fermi surface are at 300 K, without spin–orbit coupling. The plasma frequency is Drude's, unscreened. All electrons are taken to have one mean free path λ, which isn't calculated. Correlations that make electrons heavier are left out."], "structure": {"cell": {"a": 4.68, "c": 4.797}, "sites": [["V", "1a", 0, 0, 0], ["V", "4k", 0.2475, 0.5, 0.2528], ["W", "1d", 0, 0, 0.5], ["Si", "2g", 0, 0.5, 0.7572]], "relaxed_in": "r²SCAN", "starting_structure": "a guess, made by putting other elements into another crystal's structure, and relaxing or resizing it with learned potentials"}, "values": {"plasma_frequency_eV": 2.85, "rms_fermi_velocity_1e5_m_per_s": 1.84, "resistivity_times_mean_free_path_1e-16_ohm_m2": 12.6, "lowest_plasma_frequency_eV": 2.57, "highest_plasma_frequency_eV": 2.97, "resistivity_times_mean_free_path_along_best_axis_1e-16_ohm_m2": 11.8, "resistivity_times_mean_free_path_along_worst_axis_1e-16_ohm_m2": 14.3}, "ground_state": {"method": "r²SCAN", "program": "dft", "energy_above_hull_meV_per_atom": 2, "magnetic_order": "none"}, "notes_on_the_results": {"notes": ["The plasma frequency is 2.97 eV in the ab plane and 2.57 along c, with a root mean square of 2.85. On their own k-mesh, these sums have 1.21 states per eV and atom at the Fermi level.", "The resistivity times λ is 11.8 × 10⁻¹⁶ Ω m² in the ab plane and 14.3 along c, with a harmonic mean of 12.6."]}, "run_times": {"this_property": ["r²SCAN single point with band energies, 2 runs (8 atoms, 400 k-points): 17 s (bands at 80 k-points) and 22 s (bands at 189 k-points) on 4 vCPUs (AMD EPYC).", "r²SCAN single point with band energies (8 atoms, 400 k-points, bands at 320 k-points): 15 s on 16 vCPUs (AMD EPYC).", "BoltzTraP2, band interpolation and Boltzmann transport, 2 runs (8 atoms, 10 bands): 4 s (80 irreducible k-points) and 4 s (189 irreducible k-points) on 4 vCPUs (Intel Xeon).", "Together these used 7.1 vCPU-minutes."]}}